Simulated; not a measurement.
{"film": "amorphous In–Ga–Zn oxide (In:Ga:Zn = 1:1:2)", "defect": "one H in an oxygen vacancy", "series": "Single H atoms in oxygen vacancies in amorphous In–Ga–Zn oxide (In:Ga:Zn = 1:1:2), from site to site", "method": "Plane-wave PAW DFT in our DFT code, at the one k-point (¼, ¼, ¼) and at the film's own fixed lattice. r²SCAN found the structures, with the middle of a smooth cutoff at 330 eV in the searches and then at 540 eV. HSE06, DD-PBE0 and HISS are single points at those structures, at 510 eV. DD-PBE0 has 1/ε∞ = 0.28 of exact exchange, by the film's calculated ε∞, and HISS is a double range-separated hybrid. An even number of electrons was relaxed without spin, and then tested for a lower magnetic state in r²SCAN, but in the hybrids only at saddles with a narrow gap. \"HSE06, relaxed\" is no single point, but has each structure converged again in HSE06. At each charge DFT relaxed starting structures about the site, and for a full shell that stayed there a learned potential proposed more. The lowest form at the site was taken, which needn't be the lowest in the cell. Where hops were searched, it then settled, step by step, into any lower minimum that it reaches with its electrons kept, either over less than 0.2 eV or, if that minimum is no hop away, by a way no higher than its lowest hop. Values are for the settled form unless they say otherwise. Only forms with the H on metal were searched, and a hydroxyl beside trapped electrons may lie lower. Further electrons count as the defect's if a metal within 4.2 Å of the H has a good share of them, so their trap may be a new bond beside it. Some starts at −1 moved metals or an O by 1 to 3 Å to make room for one, and how fast such a form arises is unknown. The learned potential followed up only the first round of those starts, and only where that gave a new or lower form. A hop moves an O or H by over 1.5 Å to another site, or changes what an H is bonded to. It keeps any trapped electrons at every minimum and saddle on its way, and in r²SCAN has a barrier back of at least 0.15 eV. Its barrier is r²SCAN's highest saddle over the start, with no zero-point energy or correction for images. Where it has several, those within 0.1 eV of that one were tested too, and some lower ones, as where its prefactor is large. Its rate adds the waiting time over any of them that lengthens the wait by a quarter or more in some method. An untested one may still be the slowest. A rate is along that one way, and counts no time in any minimum but the start. A hop's end may fall further. A single hop may be undone, so these aren't the activation energies of diffusion. Climbing-image nudged elastic bands (NEBs) ran towards the likeliest neighbouring minima. A saddle was sought at each hump, and any that converged was relaxed down both sides, until saddles, or NEBs with no hump, joined the two ends, or a few rounds had run. The lowest hops found are given, with each sort of end in turn. Rates are from harmonic transition-state theory with quantum modes and no thermal expansion, times Skodje and Truhlar's tunnelling factor for a parabolic barrier. A prefactor is one saddle's rate divided by exp(−barrier/kT), so it includes the zero-point energy, which the barrier leaves out. Every method's rate has r²SCAN's prefactor, in which any other mode within 15 cm⁻¹ of zero counts as 15. The modes are the whole cell's, at the lower cutoff. Structures and charges are r²SCAN's. In, Ga and Zn count as bonded to O within 2.65, 2.35 and 2.5 Å, and to H within 2.45, 2.2 and 2.25. A bond to O is broken or made if it passes that by 0.15 Å on both sides. Coordinates are in Å from the O, the vacant site, the H or the middle of two H.", "film's_making": "The film is modelled by 8 cubic, periodic and stoichiometric cells of 162 atoms, with no surface and no hydrogen of their own. A learned potential cooled each from a melt, at 30 K/ps from 1,900 to 700 K, at no pressure. Most compositions were cooled more slowly, but those like this one then tend to crystallise. r²SCAN relaxed the cells to zero pressure, though a cube keeps a shear stress of about 1 GPa, and aged them: it put a vacancy (neutral, and +2) or a proton at each O, or a hydride beside each metal atom, relaxed, undid that and relaxed again, and kept any form that was over 0.04 eV lower with no O–O or metal–metal bond. A wider search can still find lower ones. A sputtered or ALD film isn't made so, and its structure may differ.", "known_errors": "At 34 sites r²SCAN's search was repeated with twice the effort and another seed. Of their 50 lowest barriers, 37 stayed within 0.05 eV. The rest moved by a median of 24%, and three several-fold, mostly as the defect began in another form. At the full cutoff and with opposite finite differences, 12 hops' r²SCAN prefactors moved by 0.08 of a decade (root mean square; 20%), but the harmonic approximation itself wasn't tested. Converged again in cells eight times as large, in r²SCAN at the lower cutoff, 61 barriers moved by 0.10 eV (root mean square; 12% of their mean), and most where the defect rearranges the film widely. Nine more had saddles whose filled level lay over r²SCAN's conduction edge or within 0.3 eV of it, and at least four of those ionised. Even with their electrons kept at the defect, the nine fell by 25% on average (17% in HSE06 at those structures), and two by over 75%. At the same structures, 31 r²SCAN barriers differed in VASP by 0.05 eV (root mean square; 6%). Against the RPA at the same structures, 36 barriers of defects with H were on average 12% lower in r²SCAN, and 7 to 8% in HSE06 and DD-PBE0, while HISS's scattered by 12%. For 24 of bare vacancies, the root mean square difference was 5% in HSE06 and DD-PBE0, 10% in r²SCAN and 14% in HISS.", "lab_check": "We found no measured barrier or rate that is known to be this defect's, so these values are unchecked. Models of films' anneals and transistors' drift that were built on like calculations have missed their tests against measurements.", "cell": {"atoms": "In18 Ga18 Zn36 O90", "side_Å": 12.91, "film's_density_g/cm³": 5.67}, "site": "cell 7, site 139 (GaZn3), an O that was chosen at random, apart from its cell's others", "charges": [{"charge": "+1", "start": {"vacant_O_site_in_the_perfect_film": {"its_metals_(and_how_many_O_each_has)": "Ga at 1.83 Å (4 O), Zn at 1.95 Å (4 O), Zn at 1.97 Å (4 O), Zn at 2.05 Å (4 O)", "Bader_charge_e": -1.31, "electron's_potential_energy_over_the_mean_at_O_eV": -0.23}, "hydrogen_is": "H on metal", "hydrogen": [{"nearest_O_Å": 2.599, "its_metals": "Zn at 1.69 Å (3 O), Zn at 1.72 Å (3 O)", "Bader_charge_e": -0.46}]}, "search": "36 relaxations at neighbouring places, 27 NEBs and 37 saddles", "hops": [{"hop": "from H on metal to a hydroxyl", "saddles_on_the_way": 2, "H_moves_Å": [2.64], "film's_change": {"furthest_move": "Ga by 1.15 Å", "move_over_0.5_Å": "1 Ga and 2 Zn", "bonds_broken": "1 Ga–O and 2 Zn–O", "bonds_made": "1 In–O and 1 Zn–O"}, "saddle": {"its_unstable_mode_moves_most": "H", "hydrogen": [{"nearest_O_Å": 1.436, "next_O_Å": 2.78, "between_those_O_Å": 3.58, "nearest_O's_metals": "Ga at 1.88 Å (4 O), Zn at 2.04 Å (3 O), Zn at 2.08 Å (4 O)", "its_metals": "Zn at 1.76 Å (2 O), Ga at 1.99 Å (3 O)", "Bader_charge_e": -0.04}], "atoms_within_3.5_Å_of_the_moving_H_xyz": "H 0.00 0.00 0.00; O -0.45 1.36 0.05; Zn -0.67 -0.85 -1.39; Ga 0.18 -1.79 0.85; Zn 0.49 1.27 1.86; O -1.55 -1.68 1.58; Zn 2.55 -0.66 -0.91; Zn 1.14 2.45 -0.76; O -0.68 0.27 -2.85; Ga -2.24 1.91 0.17; O 1.89 2.16 1.02; O 2.29 1.06 -1.83; O -2.14 -2.02 -1.25; O -0.03 0.08 3.23; O 1.52 -2.07 2.06", "imaginary_wavenumber_cm⁻¹": 1247}, "end": {"hydrogen_is": "a hydroxyl", "hydrogen": [{"nearest_O_Å": 0.986, "next_O_Å": 1.84, "between_those_O_Å": 2.81, "nearest_O's_metals": "Ga at 1.88 Å (4 O), Zn at 2.06 Å (3 O)", "Bader_charge_e": 0.61}], "trapped_electrons": {"in_a_bond_whose_level_is_mixed_with_r²SCAN's_highest_valence_state,_or_lies_under_it": "Ga with 3 O (and gains 0.63 e), Zn with 2 O (and gains 0.45 e)", "closest_of_those_metals": "Ga–Zn at 2.45 Å, against 3.13 in the perfect film"}}, "end_over_the_start_eV": {"r²SCAN": 0.18, "HSE06": 0.19, "DD-PBE0": 0.23, "HISS": 0.38, "HSE06, relaxed": 0.19}, "barrier_eV": {"r²SCAN": 1.56, "HSE06": 1.62, "DD-PBE0": 1.67, "HISS": 1.79, "HSE06, relaxed": 1.63}, "barrier's_range_across_methods": {"eV": 0.23, "percent_of_their_mean": 14}, "zero-point_change_eV": -0.05, "rates": {"100 °C": {"prefactor_THz": 320.0, "log10_of_the_rate_per_second": {"r²SCAN": -6.5, "HSE06": -7.4, "DD-PBE0": -8.0, "HISS": -9.6, "HSE06, relaxed": -7.5}, "range_in_decades": 3.1, "H's_rate_over_D's": 3.6}, "250 °C": {"prefactor_THz": 130.0, "log10_of_the_rate_per_second": {"r²SCAN": -0.9, "HSE06": -1.5, "DD-PBE0": -2.0, "HISS": -3.1, "HSE06, relaxed": -1.6}, "range_in_decades": 2.2, "H's_rate_over_D's": 2.1}, "400 °C": {"prefactor_THz": 93.0, "log10_of_the_rate_per_second": {"r²SCAN": 2.3, "HSE06": 1.8, "DD-PBE0": 1.5, "HISS": 0.6, "HSE06, relaxed": 1.8}, "range_in_decades": 1.7, "H's_rate_over_D's": 1.8}}}, {"hop": "from H on metal to a hydroxyl", "saddles_on_the_way": 2, "H_moves_Å": [2.34], "film's_change": {"furthest_move": "Ga by 1.28 Å", "move_over_0.5_Å": "1 Ga and 1 Zn", "bonds_broken": "1 Ga–O and 1 Zn–O", "bonds_made": "1 In–O and 1 Zn–O"}, "saddle": {"its_unstable_mode_moves_most": "H", "hydrogen": [{"nearest_O_Å": 1.444, "next_O_Å": 2.51, "between_those_O_Å": 3.05, "nearest_O's_metals": "Zn at 2.03 Å (4 O), Zn at 2.10 Å (3 O), In at 2.21 Å (6 O)", "its_metals": "Zn at 1.80 Å (3 O), Ga at 2.06 Å (3 O), Zn at 2.15 Å (3 O)", "Bader_charge_e": -0.05}], "atoms_within_3.5_Å_of_the_moving_H_xyz": "H 0.00 0.00 0.00; O 1.09 -0.59 -0.75; Zn 1.33 1.13 0.43; Ga -0.82 -0.38 1.85; Zn -1.81 1.17 -0.07; Zn -0.11 -2.23 -0.69; O -0.79 -2.10 1.12; O 1.15 2.68 -0.76; O -3.14 -0.26 -0.13; Zn -0.07 2.21 -2.33; O 0.46 -0.62 3.14; O -1.91 2.02 -1.76; O 2.76 0.98 1.62; In 1.83 -0.55 -2.83; O -1.64 2.93 0.98", "imaginary_wavenumber_cm⁻¹": 1341}, "end": {"hydrogen_is": "a hydroxyl", "hydrogen": [{"nearest_O_Å": 0.965, "next_O_Å": 2.54, "between_those_O_Å": 3.36, "nearest_O's_metals": "Zn at 2.03 Å (4 O), In at 2.17 Å (6 O), In at 2.36 Å (6 O)", "Bader_charge_e": 0.56}], "trapped_electrons": {"of_the_highest_filled_level": "Ga with 3 O has 13% (and gains 0.68 e), Zn with 3 O has 11% (and gains 0.37 e), Zn with 3 O has 9% (and gains 0.22 e)", "closest_of_those_metals": "Ga–Zn at 2.62 Å, against 3.25 in the perfect film"}}, "end_over_the_start_eV": {"r²SCAN": 0.07, "HSE06": 0.05, "DD-PBE0": 0.07, "HISS": 0.18, "HSE06, relaxed": 0.05}, "barrier_eV": {"r²SCAN": 1.71, "HSE06": 1.79, "DD-PBE0": 1.85, "HISS": 2.04, "HSE06, relaxed": 1.79}, "barrier's_range_across_methods": {"eV": 0.33, "percent_of_their_mean": 18}, "zero-point_change_eV": -0.09, "rates": {"100 °C": {"prefactor_THz": 1900.0, "log10_of_the_rate_per_second": {"r²SCAN": -7.8, "HSE06": -8.9, "DD-PBE0": -9.6, "HISS": -12.2, "HSE06, relaxed": -8.9}, "range_in_decades": 4.4, "H's_rate_over_D's": 4.6}, "250 °C": {"prefactor_THz": 520.0, "log10_of_the_rate_per_second": {"r²SCAN": -1.7, "HSE06": -2.5, "DD-PBE0": -3.1, "HISS": -4.9, "HSE06, relaxed": -2.5}, "range_in_decades": 3.1, "H's_rate_over_D's": 2.3}, "400 °C": {"prefactor_THz": 330.0, "log10_of_the_rate_per_second": {"r²SCAN": 1.7, "HSE06": 1.1, "DD-PBE0": 0.7, "HISS": -0.7, "HSE06, relaxed": 1.1}, "range_in_decades": 2.4, "H's_rate_over_D's": 1.8}}}, {"hop": "H moves among the metals", "saddles_on_the_way": 1, "H_moves_Å": [2.94], "film's_change": {"furthest_move": "O by 0.88 Å", "move_over_0.5_Å": "2 O and 2 Zn", "bonds_broken": "1 In–O", "bonds_made": "1 Ga–O and 1 Zn–O"}, "saddle": {"its_unstable_mode_moves_most": "H", "hydrogen": [{"nearest_O_Å": 2.24, "its_metals": "Zn at 1.78 Å (4 O), Zn at 2.21 Å (3 O), In at 2.34 Å (5 O)", "Bader_charge_e": -0.44}], "atoms_within_3.5_Å_of_the_moving_H_xyz": "H 0.00 0.00 0.00; Zn -0.71 -0.76 -1.44; Zn 0.96 1.83 -0.77; O 0.95 0.37 -2.00; O -2.20 -0.78 0.08; In 0.50 -1.47 1.75; O -0.12 0.54 2.27; Ga -1.79 0.05 1.75; O 2.29 -1.22 0.76; In 2.35 -1.34 -1.39; O 2.24 2.01 0.62; O 0.65 -2.48 -1.84; Ga 3.15 0.43 0.85; O -0.33 -3.26 0.76", "imaginary_wavenumber_cm⁻¹": 492}, "end": {"hydrogen_is": "H on metal", "hydrogen": [{"nearest_O_Å": 2.307, "its_metals": "Zn at 1.71 Å (4 O), In at 1.84 Å (5 O)", "Bader_charge_e": -0.43}]}, "end_over_the_start_eV": {"r²SCAN": 2.24, "HSE06": 2.29, "DD-PBE0": 2.33, "HISS": 2.52, "HSE06, relaxed": 2.29}, "barrier_eV": {"r²SCAN": 2.56, "HSE06": 2.6, "DD-PBE0": 2.64, "HISS": 2.87, "HSE06, relaxed": 2.6}, "barrier's_range_across_methods": {"eV": 0.32, "percent_of_their_mean": 12}, "zero-point_change_eV": -0.06, "rates": {"100 °C": {"prefactor_THz": 28.0, "log10_of_the_rate_per_second": {"r²SCAN": -21.1, "HSE06": -21.6, "DD-PBE0": -22.2, "HISS": -25.3, "HSE06, relaxed": -21.7}, "range_in_decades": 4.3, "H's_rate_over_D's": 1.8}, "250 °C": {"prefactor_THz": 19.0, "log10_of_the_rate_per_second": {"r²SCAN": -11.3, "HSE06": -11.7, "DD-PBE0": -12.2, "HISS": -14.4, "HSE06, relaxed": -11.8}, "range_in_decades": 3.1, "H's_rate_over_D's": 1.6}, "400 °C": {"prefactor_THz": 16.0, "log10_of_the_rate_per_second": {"r²SCAN": -5.9, "HSE06": -6.2, "DD-PBE0": -6.6, "HISS": -8.3, "HSE06, relaxed": -6.3}, "range_in_decades": 2.4, "H's_rate_over_D's": 1.5}}}]}], "note_on_the_runs": "A run of rough relaxations has up to four, with the time of all and the steps of the longest.", "run_times": ["rough r²SCAN relaxations of a search, in our DFT code, 9 runs (162 atoms): 238 to 517 s each on 8 vCPUs (AMD EPYC).", "rough r²SCAN bands, with their saddles and descents, in our DFT code, 27 runs (162 atoms): 213 to 1,282 s each on 8 vCPUs (AMD EPYC).", "r²SCAN saddle search and single point, in our DFT code, 3 runs (162 atoms): 229 to 298 s each on 8 vCPUs (AMD EPYC).", "single points in HSE06, DD-PBE0, HISS, with the search for lower states, in our DFT code, 6 runs (162 atoms): 37 to 66 s each on one H200.", "HSE06 saddle search and single point, in our DFT code, 3 runs (162 atoms): 30 to 33 s each on one H200.", "r²SCAN relaxation and single point, in our DFT code, 3 runs (162 atoms): 149 to 252 s each on 8 vCPUs (AMD EPYC).", "HSE06 relaxation and single point, in our DFT code, 3 runs (162 atoms): 28 to 30 s each on one H200.", "the whole cell's rough r²SCAN force constants, by finite differences, in our DFT code, 4 runs (162 atoms): 178 to 189 s each on one H200."]}